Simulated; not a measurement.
{"material": "Pm-3m Pd₃Sn(100) on Pnma LaAsTe(001)", "family": "metals on semiconductors and insulators", "design": {"substrate": "LaAsTe", "film": "Pd3Sn", "fit": 1}, "method": "One abrupt interface between two stoichiometric slabs in vacuum, at 0 K, with the film strained to the substrate. Indices are on the axes of each space group's standard setting. Each crystal was relaxed beforehand in r²SCAN+rVV10 in VASP. The learned potential PET-MAD ranked its faces and endings, and with D3 chose the arrangement, and but for magnetic metals and some other magnets set the film's thinning and inner displacements and each slab's far face, which DFT holds as they are. r²SCAN+rVV10 in our DFT code (PAW, 480 eV, dipole correction) relaxed up to 6 Å on each side of the interface, and the same atoms of each slab alone, for up to three pairs of endings. The values are those of the pair with the highest work of separation less the cost of its two cuts, which is the potential's. Band edges are those of the unstrained bulk crystals in HSE06, plus any spin–orbit shift, lined up by the atoms' potentials in each slab's middle, and followed to the interface along any field there. The spin–orbit shifts of LaAsTe are HSE06's own, on that build. They're how far the whole zone's edges move, against the mean potential, when the coupling is turned on.", "check_against_measurements": {"summary": "The barriers were compared with published measurements on 249 pairs, whatever face was measured and with a pair's two barriers related by its measured gap, and were 0.45 eV off for electrons and 0.53 for holes (root mean square), with the largest misses on wide gaps. Their differences between two substrates under one metal beat predicting none, though for electrons only narrowly without the gaps of over 5 eV, but those between two metals on one substrate didn't: they were 0.44 eV off against 0.38, though 70% of those measured at 0.2 eV or more had the right sign. The works were compared with those of 62 pairs, mostly from liquid drops on ceramics or glass and then raised by 28% (the median by which the solid metals' calculated surface energies exceed their liquids' measured surface tensions), and were 0.76 J/m² too high on average, most of all on nitrides, SiC and diamond, and their differences were worse than predicting none (1.04 against 0.54 J/m²). The dipole is unchecked. Where two metals' barriers were calculated to differ by 0.65 eV or more, the measured difference was typically a third of that, so a ranking of metals is the calculation's, and may not hold in real contacts. The 25 electron barriers that were calculated at 0.6 eV or less, with 1.5 eV or more for holes, were 0.5 eV too low on average. About a fifth of the library was added after this comparison: most of its magnets, ordered alloys and semimetals, every crystal of over 24 atoms, and those with Pr, Nd or a noble gas. Eleven electron barriers with those metals, seven of them Cr's, were then 0.77 eV off, or 0.43 without Cr on BN, which was 2.2 eV too low. Three more were stopped unfinished.", "properties": {"electron barrier": {"bar": "missed, with an error in a change of substrate of 0.63 eV, against a bar of 0.40 and 1.31 for predicting no change", "least_change_taken_as_resolved": "0.65 eV"}, "hole barrier": {"bar": "missed, with an error in a change of substrate of 0.80 eV, against a bar of 0.40 and 1.71 for predicting no change", "least_change_taken_as_resolved": "0.8 eV"}}, "failed": {"a barrier's change between two metals on one substrate": "an error of 0.44 eV, against a bar of 0.40 and 0.38 for predicting no change", "work of separation": "an error in a change of 1.04 J/m², against a bar of 0.45 and 0.54 for predicting no change"}}, "known_limit": "Against measurements of liquid metals on crystals with a gap, this method's works of separation did worse than predicting no change. They are those of ideal, clean faces, and can be many times the measured ones, above all on diamond, SiC and nitrides.", "warnings": ["Nothing tests how far the two crystals would react in time, or whether this interface could be grown. Other faces, endings or oxygen contents can give very different values."], "caution": "Some of these results are doubtful; see the notes after them.", "substrate": {"formula": "LaAsTe", "space_group": "Pnma", "lattice_lengths_A": [7.898, 4.183, 10.36], "face": "(001)", "cells_in_the_ending": 1, "outer_planes_before_relaxing": "LaTe, As at 1.2 Å, As at 2.0 Å", "on_the_relaxed_bare_face": "each element's outermost atom lies at a depth of 0.0 Å for Te, 0.5 Å for La and 1.2 Å for As", "hse06_gap_eV": 0.4, "r2scan_rvv10_gap_without_spin_orbit_coupling_eV": 0.27, "spin_orbit_coupling_included": true, "bare_ionisation_energy_eV": 4.13, "bare_electron_affinity_eV": 3.72}, "film": {"formula": "Pd3Sn", "space_group": "Pm-3m", "lattice_lengths_A": [3.993, 3.993, 3.993], "face": "(100)", "cells_in_the_ending": 1, "outer_planes_before_relaxing": "Pd₂, PdSn at 2.0 Å", "on_the_relaxed_bare_face": "each element's outermost atom lies at a depth of 0.0 Å for Pd and 1.8 Å for Sn", "note": "The lattice lengths are the unstrained crystal's, and the bare levels the strained film's.", "bare_work_function_eV": 5.01}, "fit": "2 cells of Pd₃Sn(100) on 1 of LaAsTe(001), with [010] along [010], in 33.0 Å² and 54 atoms; the film is strained by +4.8% and −1.1% in the plane and −1.7% along its normal", "values": {"electron_barrier_eV": 0.14, "hole_barrier_eV": 0.26, "work_of_separation_J_per_m2": 2.34, "shortest_distance_across_A": 2.63, "interface_dipole_eV": 1.14}, "standard_errors": {"electron_barrier_eV": 0.2, "hole_barrier_eV": 0.2, "interface_dipole_eV": 0.2}, "definitions": {"electron_barrier_eV": "The substrate's conduction edge less the Fermi level.", "hole_barrier_eV": "The Fermi level less the substrate's valence edge.", "work_of_separation_J_per_m2": "The energy to part the interface into two relaxed slabs, with the film still strained.", "shortest_distance_across_A": "The shortest distance between an atom of the substrate and one of the film.", "interface_dipole_eV": "How far joining raises the film's levels against the substrate's, from where a common vacuum level puts them.", "standard_errors": "Rough allowances for tied endings, a field in a slab, charge in r²SCAN's bands or a semimetal's gap on the k-mesh. They aren't statistical, and leave out the method's own error."}, "search": ["the learned potential PET-MAD, with D3's dispersion, relaxed 32 placings of 2 pairs of endings, and has a work of separation of 2.29 J/m² for this one", "LaAsTe ends, before relaxing and in one cell of its face, in LaTe, As at 1.2 Å, As at 2.0 Å", "Pd₃Sn ends, before relaxing and in one cell of its face, in Pd₂, PdSn at 2.0 Å"], "other_endings": ["in the same DFT with Pd₃Sn ending in PdSn, Pd₂ at 2.0 Å, which ranks 1.12 J/m² behind: electron barrier 0.16 eV, hole barrier 0.24 eV, dipole +0.31 eV and work of separation 1.22 J/m², with a bare work function of 4.19 eV for Pd₃Sn and Pd–Te nearest across (its joined cell's furthest atom, of Sn, moved 0.23 Å; less sure, for charge in r²SCAN's own bands)"], "bonding": "shortest distance across 2.63 Å (Pd–Te, the film's atom first); contacts within 1.17 times their covalent radii and 0.7 Å of both atoms' shortest: Pd–Te 12.1 per nm² at 2.63–2.79 Å, Pd–La 12.1 per nm² at 2.78–3.26 Å", "structure": {"cell_A": [[4.183, 0.0, 0.0], [0.0, 7.898, 0.0], [0.0, 0.0, 50.4]], "symbols": "La Te As As Te La La Te As As Te La La Te As As Te La La Te As As Te La La Te As As Te La Pd Sn Pd Pd Pd Sn Pd Pd Pd Sn Pd Pd Pd Sn Pd Pd Pd Sn Pd Pd Pd Sn Pd Pd", "substrate_atoms": 30, "positions_from_the_learned_potential_A": [[3.15, 5.45, 7.9], [1.05, 3.26, 7.32], [3.14, 0.6, 8.54], [1.05, 7.23, 9.45], [3.14, 4.53, 10.85], [1.05, 2.13, 10.6], [1.05, 6.13, 12.66], [3.14, 0.73, 12.72], [1.05, 3.25, 13.88], [3.14, 4.65, 14.68], [1.05, 7.17, 15.84], [3.14, 1.76, 15.89], [3.14, 5.71, 17.84], [1.05, 3.22, 17.9], [3.14, 0.7, 19.06], [1.05, 7.2, 19.86], [3.14, 4.68, 21.02], [1.05, 2.18, 21.07], [1.05, 6.13, 23.02], [3.14, 0.73, 23.08], [1.05, 3.25, 24.24], [3.14, 4.65, 25.04], [1.05, 7.17, 26.2], [3.14, 1.76, 26.25], [3.14, 5.75, 28.25], [1.05, 3.33, 28.14], [3.13, 0.6, 29.42], [1.04, 7.26, 30.37], [3.14, 4.77, 31.62], [1.05, 2.26, 31.14], [3.14, 4.56, 43.08], [1.04, 6.53, 43.06], [1.04, 4.56, 41.16], [3.13, 6.53, 41.18], [3.13, 4.56, 39.22], [1.04, 6.53, 39.18], [1.04, 4.55, 37.24], [3.13, 6.53, 37.25], [3.13, 4.52, 35.31], [1.04, 6.54, 35.32], [1.04, 4.56, 33.4], [3.13, 6.63, 33.47], [3.14, 0.61, 43.08], [1.04, 2.59, 43.06], [1.04, 0.61, 41.16], [3.13, 2.58, 41.18], [3.13, 0.61, 39.22], [1.04, 2.58, 39.18], [1.04, 0.61, 37.27], [3.13, 2.59, 37.28], [3.13, 0.66, 35.32], [1.04, 2.55, 35.28], [1.04, 0.59, 33.35], [3.13, 2.53, 33.31]], "relaxed_positions_A": [[3.15, 5.45, 7.9], [1.05, 3.26, 7.32], [3.14, 0.6, 8.54], [1.05, 7.23, 9.45], [3.14, 4.53, 10.85], [1.05, 2.13, 10.6], [1.05, 6.13, 12.66], [3.14, 0.73, 12.72], [1.05, 3.25, 13.88], [3.14, 4.65, 14.68], [1.05, 7.17, 15.84], [3.14, 1.76, 15.89], [3.14, 5.71, 17.84], [1.05, 3.22, 17.9], [3.14, 0.7, 19.06], [1.05, 7.2, 19.86], [3.14, 4.68, 21.02], [1.05, 2.18, 21.07], [1.05, 6.13, 23.02], [3.14, 0.73, 23.08], [1.05, 3.25, 24.24], [3.14, 4.65, 25.04], [1.05, 7.17, 26.2], [3.14, 1.76, 26.25], [3.14, 5.73, 28.21], [1.05, 3.31, 28.15], [3.14, 0.58, 29.39], [1.04, 7.19, 30.36], [3.13, 4.73, 31.61], [1.04, 2.21, 31.16], [3.14, 4.61, 43.09], [1.04, 6.58, 43.06], [1.04, 4.61, 41.17], [3.14, 6.58, 41.18], [3.13, 4.6, 39.22], [1.04, 6.58, 39.18], [1.04, 4.6, 37.25], [3.13, 6.58, 37.28], [3.13, 4.62, 35.32], [1.04, 6.56, 35.31], [1.04, 4.6, 33.38], [3.13, 6.68, 33.39], [3.14, 0.66, 43.09], [1.04, 2.63, 43.06], [1.04, 0.66, 41.17], [3.14, 2.63, 41.18], [3.13, 0.66, 39.22], [1.04, 2.63, 39.18], [1.04, 0.65, 37.28], [3.13, 2.64, 37.27], [3.13, 0.65, 35.35], [1.04, 2.6, 35.3], [1.04, 0.64, 33.45], [3.13, 2.56, 33.38]], "largest_force_eV_per_A": 0.014}, "notes_on_the_results": {"warnings": ["The Fermi level has reached r²SCAN's own conduction band, whose carriers hold it back, so the barriers are less sure. The edges are read just behind the relaxed atoms.", "The comparison with measurements had no search of the whole zone, and took every spin–orbit shift from r²SCAN, so it doesn't test how the edges of LaAsTe are found here."]}, "run_times": ["structure search with the learned potential PET-MAD and D3 (54 atoms): 121 s on 16 vCPUs (AMD EPYC).", "r²SCAN+rVV10 potentials and edges of a bulk crystal in our DFT code (12 atoms): 10 s on 16 vCPUs (Intel Xeon).", "HSE06 band edges of a bulk crystal in our DFT code (12 atoms): 24 s on 16 vCPUs (AMD EPYC).", "r²SCAN+rVV10 relaxation of a slab in our DFT code, 5 runs (24 to 54 atoms): 19 to 112 s each on 16 vCPUs (AMD EPYC, Intel Xeon).", "r²SCAN+rVV10 single point of a slab in our DFT code, 5 runs (24 to 54 atoms): 17 to 158 s each on 16 vCPUs (AMD EPYC).", "HSE06 band edges of LaAsTe, at listed points and over the zone, in our DFT code (12 atoms): 36 s on 16 vCPUs (AMD EPYC).", "HSE06 band edges of LaAsTe over the zone, without and with spin–orbit coupling, each started from r²SCAN, in our DFT code (12 atoms): 912 s on 16 vCPUs (Intel Xeon)."]}